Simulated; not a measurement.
{"series": "Adsorption of the monoaminosilanes on a free monolayer of WSe₂", "what_changes": "the amino group", "about": "These values are gathered from the members' own records, and the series may have further members that aren't given here. A pair of members is compared in the methods that have both. The methods disagree on it if two put it in opposite orders, each by more than any stated margin, and it's otherwise too close to tell if one is within that margin. Signs are counted likewise. A percentage is null where the mean size is within the margin. Agreement between methods doesn't show that they're right.", "quantities": [{"quantity": "adsorption energy, in eV", "methods_and_checks": ["Plane-wave PAW DFT, with one adsorbate in a periodic slab's cell. A learned potential proposed the poses, r²SCAN+rVV10 relaxed the best, and the other functionals took its lowest structure, which they relaxed again on metals and left as it was elsewhere, so another form may be lower in them. Each value is for the lowest structure found in which the adsorbate stays whole, counted from the clean slab and the free adsorbate, and is negative for binding. A member that reacted in every start, or in effect in its lowest structure, is missing. Reactions weren't searched for and no barrier was calculated, so a member with no remark on a lower product may be only metastable too. Members can also differ in their cell, as each one's coverage shows, and unlike surfaces in their slab's thickness and in how fully they're ended."], "members": [{"member": "SiH3(NMe2)", "note": "0.7 per nm²; no bond to the surface; its class is unchecked against measurements", "r²SCAN+rVV10": -0.44, "rev-vdW-DF2": -0.42, "RPBE-D3": -0.52, "HSE06-D3": -0.68, "ωB97M-V": -0.55}, {"member": "SiH3(NiPr2)", "note": "0.7 per nm²; no bond to the surface; its class is unchecked against measurements", "r²SCAN+rVV10": -0.53, "rev-vdW-DF2": -0.49, "RPBE-D3": -0.63, "HSE06-D3": -0.79, "ωB97M-V": -0.66}, {"member": "SiH3(NSi2H6)", "note": "0.7 per nm²; no bond to the surface; its class is unchecked against measurements", "r²SCAN+rVV10": -0.45, "rev-vdW-DF2": -0.45, "RPBE-D3": -0.62, "HSE06-D3": -0.86, "ωB97M-V": -0.6}], "agreement": {"margin": 0.05, "all methods": {"on_each_member's_sign": {"agree": 3, "disagree": 0}, "on_each_pair's_order": {"agree": 1, "disagree": 1, "too_close_to_tell": 1}}, "rev-vdW-DF2 against r²SCAN+rVV10": {"on_each_member's_sign": {"agree": 3, "disagree": 0}, "on_each_pair's_order": {"agree": 1, "disagree": 0, "too_close_to_tell": 2}, "mean_difference": 0.02, "mean_absolute_difference_as_percent_of_the_mean_size": 4.2, "mean_absolute_difference_in_changes_between_members_as_percent_of_their_mean_size": 44.4}, "RPBE-D3 against r²SCAN+rVV10": {"on_each_member's_sign": {"agree": 3, "disagree": 0}, "on_each_pair's_order": {"agree": 1, "disagree": 0, "too_close_to_tell": 2}, "mean_difference": -0.117, "mean_absolute_difference_as_percent_of_the_mean_size": 24.6, "mean_absolute_difference_in_changes_between_members_as_percent_of_their_mean_size": 100.0}, "HSE06-D3 against r²SCAN+rVV10": {"on_each_member's_sign": {"agree": 3, "disagree": 0}, "on_each_pair's_order": {"agree": 1, "disagree": 1, "too_close_to_tell": 1}, "mean_difference": -0.303, "mean_absolute_difference_as_percent_of_the_mean_size": 64.1, "mean_absolute_difference_in_changes_between_members_as_percent_of_their_mean_size": 188.9}, "ωB97M-V against r²SCAN+rVV10": {"on_each_member's_sign": {"agree": 3, "disagree": 0}, "on_each_pair's_order": {"agree": 2, "disagree": 0, "too_close_to_tell": 1}, "mean_difference": -0.13, "mean_absolute_difference_as_percent_of_the_mean_size": 27.5, "mean_absolute_difference_in_changes_between_members_as_percent_of_their_mean_size": 44.4}}}]}